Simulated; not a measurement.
{"formula": "RaPtCm2O5", "space_group": "P4/mbm", "property": "effective masses", "method": {"name": "r²SCAN without spin–orbit coupling or phonons, as the bare bands' conductivity masses, averaged over each edge's carriers at 300 K", "program": "The DFT code and BoltzTraP2 26.3.1"}, "notes": ["A carrier's mass is the harmonic mean over directions.", "The distance to the next band is the least at one k-point, among the states within 0.1 eV of the edge.", "The moments are held in their order, which a real crystal may have lost at 300 K. Another order, even of nearly the same energy, can halve or double a heavy mass.", "In reality an actinide's 5f bands are much changed by spin–orbit coupling and by correlation, which are left out, so the figures for any edge that is made of them are only a rough guide.", "The remaining notes are on the crystal's structure and ground state.", "Nearly all the compounds of Cm and Ra from which the hull is built are copies of like elements' compounds, so a missing competing phase is likelier than usual.", "The gap in r²SCAN is typically 20 to 30% too narrow, by our tests.", "With spin–orbit coupling a gap in r²SCAN is usually too narrow, so it needn't be nearer the real one than the gap without.", "r²SCAN can choose the wrong magnetic order, or give one to a crystal that really has none."], "caution": "Some of these results are doubtful; see the notes after them.", "values": {"electron_mass_mₑ": 6.5, "electron_masses_by_direction_mₑ": {"in the ab plane": 5.2, "along c": 13}, "electron_density_of_states_mass_mₑ": 14, "effective_density_of_conduction_states_at_300_K_per_cm3": 1.3e+21, "distance_to_the_next_conduction_band_of_its_spin_eV": 0.0, "hole_mass_mₑ": 5.8, "hole_masses_by_direction_mₑ": {"in the ab plane": 6.7, "along c": 4.5}, "hole_density_of_states_mass_mₑ": 15, "effective_density_of_valence_states_at_300_K_per_cm3": 1.4e+21, "distance_to_the_next_valence_band_of_its_spin_eV": 0.0}, "structure": {"cell": {"a": 6.763, "c": 5.973}, "sites": [["Ra", "2a", 0, 0, 0], ["Pt", "2d", 0, 0.5, 0], ["Cm", "4h", 0.1745, 0.6745, 0.5], ["O", "2b", 0, 0, 0.5], ["O", "8k", 0.3614, 0.8614, 0.2558]], "relaxed_in": "r²SCAN", "starting_structure": "a guess, made by putting other elements into another crystal's structure, with its cell estimated from like compounds, by learned potentials and a fit to DFT's volumes"}, "ground_state": {"method": "r²SCAN", "program": "dft", "energy_above_hull_meV_per_atom": 0, "magnetic_order": "antiferromagnetic"}, "notes_on_the_results": {"notes": ["Two bands of one spin meet at the conduction bottom, to within 5 meV.", "Three bands of one spin meet at the valence top, to within 5 meV.", "The magnetic cell is twice as large as the crystal's primitive cell. That folds the bands, so the next band can be the same one, brought from another wavevector.", "The remaining notes are on the crystal's structure and ground state.", "The ground state's band edges weren't searched for again with spin–orbit coupling, so its gap with that may be too wide."], "on_the_method": {"known_error": "We have no test on magnets or on bands as narrow as its electrons' and holes', whose masses depend strongly on the functional, and whose real carriers often hop as small polarons."}}, "run_times": {"this_property": ["r²SCAN single point with band energies, 10 runs (36 atoms, 64 k-points, spin-polarised): from 39 s (bands at 1 k-point) to 19 min (bands at 160 k-points) on 16 vCPUs (Intel Xeon), summing to 77 min.", "BoltzTraP2, band interpolation and Boltzmann transport (36 atoms, 34 bands, 390 irreducible k-points): 16 s on 4 vCPUs (AMD EPYC).", "Together these used 21 vCPU-hours."]}}